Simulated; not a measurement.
{"material": "Im-3m Mo(110) on Fm-3m HfO₂(111)", "family": "metals on semiconductors and insulators", "design": {"substrate": "HfO2 Fm-3m", "film": "Mo", "fit": 1}, "method": "One abrupt interface between two stoichiometric slabs in vacuum, at 0 K, with the film strained to the substrate. Indices are on the axes of each space group's standard setting. Each crystal was relaxed beforehand in r²SCAN+rVV10 in VASP. The learned potential PET-MAD ranked its faces and endings, and with D3 chose the arrangement, and but for magnetic metals and some other magnets set the film's thinning and inner displacements and each slab's far face, which DFT holds as they are. r²SCAN+rVV10 in our DFT code (PAW, 480 eV, dipole correction) relaxed up to 6 Å on each side of the interface, and the same atoms of each slab alone, for up to three pairs of endings. The values are those of the pair with the highest work of separation less the cost of its two cuts, which is the potential's less what the bare slabs gain in DFT. Band edges are those of the unstrained bulk crystals in HSE06, plus any spin–orbit shift from r²SCAN in VASP, lined up by the atoms' potentials in each slab's middle, and followed to the interface along any field there.", "check_against_measurements": {"summary": "The barriers were compared with published measurements on 249 pairs, whatever face was measured and with a pair's two barriers related by its measured gap, and were 0.45 eV off for electrons and 0.53 for holes (root mean square), with the largest misses on wide gaps. Their differences between two substrates under one metal beat predicting none, though for electrons only narrowly without the gaps of over 5 eV, but those between two metals on one substrate didn't: they were 0.44 eV off against 0.38, though 70% of those measured at 0.2 eV or more had the right sign. The works were compared with those of 62 pairs, mostly from liquid drops on ceramics or glass and then raised by 28% (the median by which the solid metals' calculated surface energies exceed their liquids' measured surface tensions), and were 0.76 J/m² too high on average, most of all on nitrides, SiC and diamond, and their differences were worse than predicting none (1.04 against 0.54 J/m²). The dipole is unchecked. Where two metals' barriers were calculated to differ by 0.65 eV or more, the measured difference was typically a third of that, so a ranking of metals is the calculation's, and may not hold in real contacts. The 25 electron barriers that were calculated at 0.6 eV or less, with 1.5 eV or more for holes, were 0.5 eV too low on average. About a fifth of the library was added after this comparison: most of its magnets, ordered alloys and semimetals, every crystal of over 24 atoms, and those with Pr, Nd or a noble gas. Eleven electron barriers with those metals, seven of them Cr's, were then 0.77 eV off, or 0.43 without Cr on BN, which was 2.2 eV too low. Three more were stopped unfinished.", "properties": {"electron barrier": {"bar": "missed, with an error in a change of substrate of 0.63 eV, against a bar of 0.40 and 1.31 for predicting no change", "least_change_taken_as_resolved": "0.65 eV"}, "hole barrier": {"bar": "missed, with an error in a change of substrate of 0.80 eV, against a bar of 0.40 and 1.71 for predicting no change", "least_change_taken_as_resolved": "0.8 eV"}}, "failed": {"a barrier's change between two metals on one substrate": "an error of 0.44 eV, against a bar of 0.40 and 0.38 for predicting no change", "work of separation": "an error in a change of 1.04 J/m², against a bar of 0.45 and 0.54 for predicting no change"}}, "warnings": ["Nothing tests how far the two crystals would react in time, or whether this interface could be grown. Other faces, endings or oxygen contents can give very different values."], "caution": "Some of these results are doubtful; see the notes after them.", "substrate": {"formula": "HfO2", "space_group": "Fm-3m", "lattice_lengths_A": [5.038, 5.038, 5.038], "face": "(111)", "cells_in_the_ending": 1, "outer_planes_before_relaxing": "O, Hf at 0.7 Å, O at 1.5 Å, O at 2.9 Å", "on_the_relaxed_bare_face": "each element's outermost atom lies at a depth of 0.0 Å for O and 0.8 Å for Hf", "hse06_gap_eV": 5.43, "r2scan_rvv10_gap_without_spin_orbit_coupling_eV": 4.29, "spin_orbit_coupling_included": true, "bare_ionisation_energy_eV": 7.87, "bare_electron_affinity_eV": 2.44}, "film": {"formula": "Mo", "space_group": "Im-3m", "lattice_lengths_A": [3.149, 3.149, 3.149], "face": "(110)", "cells_in_the_ending": 1, "outer_planes_before_relaxing": "Mo, Mo at 2.2 Å", "note": "The lattice lengths are the unstrained crystal's, and the bare levels the strained film's.", "bare_work_function_eV": 4.72}, "fit": "8 cells of Mo(110) on 5 of HfO₂(111), with [001] along [1-21], in 55.0 Å² and 153 atoms; the film is strained by +0.0% and −2.0% in the plane and +0.7% along its normal", "values": {"electron_barrier_eV": 1.45, "hole_barrier_eV": 3.98, "work_of_separation_J_per_m2": 1.63, "shortest_distance_across_A": 2.19, "interface_dipole_eV": 0.83}, "standard_errors": {}, "definitions": {"electron_barrier_eV": "The substrate's conduction edge less the Fermi level.", "hole_barrier_eV": "The Fermi level less the substrate's valence edge.", "work_of_separation_J_per_m2": "The energy to part the interface into two relaxed slabs, with the film still strained.", "shortest_distance_across_A": "The shortest distance between an atom of the substrate and one of the film.", "interface_dipole_eV": "How far joining raises the film's levels against the substrate's, from where a common vacuum level puts them."}, "search": ["the learned potential PET-MAD, with D3's dispersion, relaxed 32 placings, and has a work of separation of 1.95 J/m² for this one", "HfO₂ ends, before relaxing and in one cell of its face, in O, Hf at 0.7 Å, O at 1.5 Å, O at 2.9 Å"], "other_endings": [], "bonding": "shortest distance across 2.19 Å (Mo–O, the film's atom first); contacts within 1.17 times their covalent radii and 0.7 Å of both atoms' shortest: Mo–O 16.4 per nm² at 2.19–2.56 Å", "structure": {"cell_A": [[0.0, 6.17, 0.0], [-8.906, -3.085, 0.0], [0.0, 0.0, 46.08]], "symbols": "O Hf O O Hf O O Hf O O Hf O O Hf O O Hf O O Hf O O Hf O O Hf O O Hf O O Hf O O Hf O O Hf O O Hf O O Hf O O Hf O O Hf O O Hf O O Hf O O Hf O O Hf O O Hf O O Hf O O Hf O O Hf O O Hf O O Hf O O Hf O O Hf O O Hf O O Hf O O Hf O O Hf O O Hf O O Hf O Mo Mo Mo Mo Mo Mo Mo Mo Mo Mo Mo Mo Mo Mo Mo Mo Mo Mo Mo Mo Mo Mo Mo Mo Mo Mo Mo Mo Mo Mo Mo Mo Mo Mo Mo Mo Mo Mo Mo Mo Mo Mo Mo Mo Mo Mo Mo Mo", "substrate_atoms": 105, "positions_from_the_learned_potential_A": [[-7.12, 2.06, 6.99], [-7.13, -0.01, 7.78], [-5.34, 1.03, 8.52], [-7.12, -0.0, 9.92], [-5.35, 1.03, 10.66], [-7.12, 2.06, 11.39], [-5.34, 1.03, 12.86], [-7.12, 2.06, 13.58], [-7.12, 0.0, 14.31], [-7.12, 2.06, 15.76], [-7.12, 0.0, 16.49], [-5.34, 1.03, 17.22], [-7.12, 0.0, 18.67], [-5.34, 1.03, 19.4], [-7.12, 2.06, 20.13], [-5.36, 1.01, 21.58], [-7.09, 2.04, 22.26], [-7.05, -0.07, 23.07], [-7.27, 1.9, 24.61], [-6.94, -0.15, 25.23], [-5.29, 0.95, 26.0], [-3.56, 2.06, 6.99], [-3.57, -0.01, 7.78], [-1.78, 1.03, 8.52], [-3.56, -0.0, 9.92], [-1.79, 1.03, 10.66], [-3.56, 2.06, 11.39], [-1.78, 1.03, 12.86], [-3.56, 2.06, 13.58], [-3.56, 0.0, 14.31], [-3.56, 2.06, 15.76], [-3.56, 0.0, 16.49], [-1.78, 1.03, 17.22], [-3.56, 0.0, 18.67], [-1.78, 1.03, 19.4], [-3.56, 2.06, 20.13], [-1.78, 0.99, 21.6], [-3.55, 2.09, 22.28], [-3.6, 0.13, 23.11], [-3.59, 2.29, 24.67], [-3.5, 0.1, 25.15], [-1.78, 1.03, 25.89], [-5.34, -1.03, 6.99], [-5.35, 3.08, 7.78], [-3.56, 4.11, 8.52], [-5.34, 3.08, 9.92], [-3.57, 4.11, 10.66], [-5.34, -1.03, 11.39], [-3.56, 4.11, 12.86], [-5.34, -1.03, 13.58], [-5.34, 3.09, 14.31], [-5.34, -1.03, 15.76], [-5.34, 3.09, 16.49], [-3.56, 4.11, 17.22], [-5.34, 3.09, 18.67], [-3.56, 4.11, 19.4], [-5.34, -1.03, 20.13], [-3.56, 4.16, 21.67], [-5.38, -1.04, 22.25], [-5.41, 3.01, 23.07], [-5.2, -1.18, 24.61], [-5.53, 2.94, 25.24], [-3.22, 4.57, 26.49], [-8.9, -1.03, 6.99], [-0.0, 6.16, 7.78], [-7.12, -2.06, 8.52], [-8.91, 3.08, 9.92], [-7.13, -2.06, 10.66], [-0.0, 2.06, 11.39], [-7.12, -2.06, 12.86], [0.0, 2.06, 13.58], [-0.0, 0.0, 14.31], [0.0, 2.06, 15.76], [-0.0, 0.0, 16.49], [-7.12, -2.06, 17.22], [-0.0, 0.0, 18.67], [-7.12, -2.06, 19.4], [0.0, 2.06, 20.13], [-7.11, -2.08, 21.58], [-0.01, 2.09, 22.28], [-8.86, -2.96, 23.11], [-8.88, -0.79, 24.67], [-0.06, 0.1, 25.16], [-7.17, -2.13, 26.0], [-1.78, 5.14, 6.99], [-1.78, 3.08, 7.78], [-8.9, 1.03, 8.52], [-1.78, 3.08, 9.92], [-0.01, 4.11, 10.66], [-1.78, 5.14, 11.39], [-0.0, 4.11, 12.86], [-1.78, 5.14, 13.58], [-1.78, 3.09, 14.31], [-1.78, 5.14, 15.76], [-1.78, 3.09, 16.49], [-0.0, 4.11, 17.22], [-1.78, 3.09, 18.67], [0.0, 4.11, 19.4], [-1.78, 5.14, 20.13], [-0.0, 4.16, 21.67], [-1.78, 5.15, 22.27], [-1.78, 3.0, 23.05], [-1.78, 5.11, 24.42], [-1.78, 3.15, 25.3], [-0.34, 4.57, 26.49], [-1.79, 2.96, 39.09], [-1.78, 4.5, 36.95], [-1.79, 2.96, 34.71], [-1.78, 4.5, 32.46], [-1.79, 2.96, 30.22], [-1.79, 4.51, 28.11], [-8.47, -1.67, 39.09], [-8.46, -0.13, 36.95], [-8.46, -1.67, 34.71], [-8.46, -0.13, 32.48], [-8.48, -1.67, 30.25], [-8.46, -0.04, 28.04], [-4.01, 1.42, 39.09], [-4.01, 2.96, 36.95], [-4.01, 1.42, 34.71], [-4.01, 2.95, 32.48], [-4.0, 1.42, 30.25], [-4.02, 3.05, 28.04], [-1.79, -0.13, 39.09], [-1.78, 1.41, 36.95], [-1.79, -0.13, 34.71], [-1.79, 1.41, 32.49], [-1.79, -0.12, 30.22], [-1.78, 1.41, 27.99], [-8.47, 1.42, 39.09], [-8.46, 2.96, 36.95], [-8.46, 1.42, 34.71], [-8.47, 2.96, 32.47], [-8.45, 1.41, 30.23], [-8.43, 2.88, 28.12], [-6.24, -0.13, 39.09], [-6.24, 1.41, 36.95], [-6.24, -0.13, 34.71], [-6.24, 1.41, 32.48], [-6.25, -0.13, 30.22], [-6.15, 1.33, 28.04], [-4.01, 4.5, 39.09], [-4.01, -0.13, 36.95], [-4.01, 4.5, 34.71], [-4.01, -0.12, 32.47], [-4.03, 4.49, 30.24], [-4.05, -0.2, 28.12], [-6.24, 2.96, 39.09], [-6.24, -1.67, 36.95], [-6.24, 2.96, 34.71], [-6.23, -1.68, 32.48], [-6.23, 2.96, 30.22], [-6.33, -1.75, 28.03]], "relaxed_positions_A": [[-7.12, 2.06, 6.99], [-7.13, -0.01, 7.78], [-5.34, 1.03, 8.52], [-7.12, -0.0, 9.92], [-5.35, 1.03, 10.66], [-7.12, 2.06, 11.39], [-5.34, 1.03, 12.86], [-7.12, 2.06, 13.58], [-7.12, 0.0, 14.31], [-7.12, 2.06, 15.76], [-7.12, 0.0, 16.49], [-5.34, 1.03, 17.22], [-7.12, 0.0, 18.67], [-5.34, 1.03, 19.4], [-7.12, 2.06, 20.13], [-5.36, 1.0, 21.56], [-7.13, 2.06, 22.29], [-7.06, -0.09, 23.03], [-7.29, 1.91, 24.51], [-6.95, -0.16, 25.18], [-5.36, 0.98, 25.83], [-3.56, 2.06, 6.99], [-3.57, -0.01, 7.78], [-1.78, 1.03, 8.52], [-3.56, -0.0, 9.92], [-1.79, 1.03, 10.66], [-3.56, 2.06, 11.39], [-1.78, 1.03, 12.86], [-3.56, 2.06, 13.58], [-3.56, 0.0, 14.31], [-3.56, 2.06, 15.76], [-3.56, 0.0, 16.49], [-1.78, 1.03, 17.22], [-3.56, 0.0, 18.67], [-1.78, 1.03, 19.4], [-3.56, 2.06, 20.13], [-1.78, 0.99, 21.55], [-3.54, 2.08, 22.34], [-3.57, 0.15, 23.12], [-3.57, 2.32, 24.61], [-3.52, 0.06, 25.27], [-1.78, 1.01, 25.81], [-5.34, -1.03, 6.99], [-5.35, 3.08, 7.78], [-3.56, 4.11, 8.52], [-5.34, 3.08, 9.92], [-3.57, 4.11, 10.66], [-5.34, -1.03, 11.39], [-3.56, 4.11, 12.86], [-5.34, -1.03, 13.58], [-5.34, 3.09, 14.31], [-5.34, -1.03, 15.76], [-5.34, 3.09, 16.49], [-3.56, 4.11, 17.22], [-5.34, 3.09, 18.67], [-3.56, 4.11, 19.4], [-5.34, -1.03, 20.13], [-3.56, 4.17, 21.64], [-5.34, -1.03, 22.29], [-5.41, 3.0, 23.03], [-5.17, -1.17, 24.52], [-5.51, 2.92, 25.17], [-3.21, 4.48, 26.45], [-8.9, -1.03, 6.99], [-0.0, 6.16, 7.78], [-7.12, -2.06, 8.52], [-8.91, 3.08, 9.92], [-7.13, -2.06, 10.66], [-0.0, 2.06, 11.39], [-7.12, -2.06, 12.86], [0.0, 2.06, 13.58], [0.0, 0.0, 14.31], [0.0, 2.06, 15.76], [0.0, 0.0, 16.49], [-7.12, -2.06, 17.22], [0.0, 0.0, 18.67], [-7.12, -2.06, 19.4], [0.0, 2.06, 20.13], [-7.11, -2.09, 21.56], [-0.02, 2.08, 22.33], [-8.9, -2.94, 23.12], [-8.9, -0.76, 24.62], [-0.04, 0.06, 25.27], [-7.11, -2.11, 25.82], [-1.78, 5.14, 6.99], [-1.78, 3.08, 7.78], [-8.9, 1.03, 8.52], [-1.78, 3.08, 9.92], [-0.01, 4.11, 10.66], [-1.78, 5.14, 11.39], [0.0, 4.11, 12.86], [-1.78, 5.14, 13.58], [-1.78, 3.09, 14.31], [-1.78, 5.14, 15.76], [-1.78, 3.09, 16.49], [0.0, 4.11, 17.22], [-1.78, 3.09, 18.67], [0.0, 4.11, 19.4], [-1.78, 5.14, 20.13], [-0.0, 4.17, 21.64], [-1.78, 5.16, 22.34], [-1.78, 3.0, 22.98], [-1.79, 5.05, 24.41], [-1.78, 3.13, 25.34], [-0.35, 4.5, 26.44], [-1.78, 2.68, 39.13], [-1.78, 4.22, 36.98], [-1.78, 2.68, 34.74], [-1.78, 4.23, 32.49], [-1.78, 2.7, 30.26], [-1.78, 4.3, 28.1], [-8.46, -1.95, 39.13], [-8.46, -0.41, 36.98], [-8.46, -1.95, 34.74], [-8.46, -0.41, 32.5], [-8.46, -1.93, 30.26], [-8.42, -0.34, 28.11], [-4.01, 1.14, 39.13], [-4.01, 2.68, 36.98], [-4.01, 1.14, 34.74], [-4.0, 2.68, 32.5], [-4.01, 1.15, 30.26], [-4.04, 2.77, 28.09], [-1.78, -0.4, 39.13], [-1.78, 1.14, 36.98], [-1.78, -0.4, 34.74], [-1.78, 1.15, 32.52], [-1.78, -0.39, 30.27], [-1.78, 1.2, 28.0], [-8.46, 1.14, 39.13], [-8.46, 2.68, 36.98], [-8.46, 1.14, 34.74], [-8.46, 2.68, 32.51], [-8.44, 1.13, 30.27], [-8.44, 2.59, 28.16], [-6.24, -0.4, 39.13], [-6.23, 1.14, 36.98], [-6.23, -0.4, 34.74], [-6.23, 1.14, 32.5], [-6.23, -0.41, 30.27], [-6.12, 1.08, 27.98], [-4.01, 4.22, 39.13], [-4.01, -0.41, 36.98], [-4.01, 4.22, 34.74], [-4.01, -0.4, 32.51], [-4.03, 4.22, 30.27], [-4.02, -0.49, 28.17], [-6.24, 2.68, 39.13], [-6.23, -1.95, 36.98], [-6.23, 2.68, 34.74], [-6.23, -1.94, 32.5], [-6.23, 2.67, 30.27], [-6.34, -2.0, 27.98]], "largest_force_eV_per_A": 0.063}, "notes_on_the_results": {"known_limit": "Against measurements of liquid metals on crystals with a gap, this method's works of separation did worse than predicting no change. They are those of ideal, clean faces, and can be many times the measured ones, above all on diamond, SiC and nitrides. Our DFT code often warns that a k-mesh, which is shifted off Γ, lacks the crystal's symmetry. For 107 bulk crystals with that warning, the HSE06 gaps were within 0.1 eV of VASP's. Its effect on the slabs is untested. "}, "run_times": ["structure search with the learned potential PET-MAD and D3 (153 atoms): 479 s on 16 vCPUs (AMD EPYC).", "r²SCAN+rVV10 potentials and edges of a bulk crystal in our DFT code (3 atoms): 7 s on 16 vCPUs (Intel Xeon).", "HSE06 band edges of a bulk crystal in our DFT code (3 atoms): 8 s on 16 vCPUs (Intel Xeon).", "r²SCAN+rVV10 relaxation of a slab in our DFT code, 3 runs (48 to 153 atoms): 40 to 1,491 s each on 16 vCPUs (AMD EPYC).", "r²SCAN+rVV10 single point of a slab in our DFT code (153 atoms): 228 s on 60 vCPUs (Intel Xeon).", "r²SCAN+rVV10 single point of a slab in our DFT code, 2 runs (48 to 105 atoms): 51 to 83 s each on 16 vCPUs (AMD EPYC)."]}